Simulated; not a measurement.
{"property": "local vibrational modes of a defect", "host": "zinc-blende ZnTe", "formula": "ZnTe", "defect": "Cl on a site of Te", "symbol": "Cl_Te", "charge": "+1", "space_group_of_the_host": "F-43m", "series": ["Local modes of an atom on a site of Te in zinc-blende ZnTe", "Local modes of Cl_Te in zinc-blende ZnTe, by charge", "Local modes of Cl_Te(+1) across hosts"], "method": "Every value is calculated by DFT, and not measured, in the plane-wave PAW program VASP 6.6.1, and is in the meta-GGA r²SCAN unless it's under another method's name. The cell has 64 sites, on the lattice of r²SCAN in our DFT code, with a shifted 2×2×2 k-mesh, a cutoff of 500 eV and the PAW files Cl_GW, Te_GW and Zn_GW. Its charge has a uniform background, and its forces no correction for that. Each run began with a rough one in PBEsol, from neutral atoms, whose mismatch in charge can set off a BRMIX warning there. The form and spin that it starts from were the lowest at this charge in HSE06, in a search of many sites, shapes and spins in our DFT code, on an earlier build, in which this charge is stable for some Fermi levels. That leaves out states whose carrier spreads into the host's bands. Such a search misses a lower form in about 4% of cases. r²SCAN relaxed that start, and moved the light atom (Cl#1) by ±0.02 Å along three axes. The other force constants began as the perfect supercell's in r²SCAN, with guessed springs for new bonds. Those that a local mode needs were then calculated, by further moves along it, until at least 95% of it lay along calculated moves. That analysis is by our own code. To compare methods, r²SCAN, the screened hybrid HSE06 and the GGAs PBEsol and RPBE were each set to relax the defect in a cell of 64 sites with one k-point, and to move one light atom there along its stiffest axis. All keep that one lattice. Each method's own would change its values. There is no dispersion term, spin–orbit coupling, temperature or zero-point expansion of the lattice.", "lab_check": "For modes of heavier atoms, r²SCAN passed a check against 45 measured lines in semiconductors, with none in an oxide. It found no mode for one. Its harmonic values of the rest were 2.0% off on average and 9% at worst, and its changes between defects in one host were 8% off, with the right sign in 269 of the 270 that were over 3%. HSE06 was about 2% off, and PBEsol and RPBE 3 to 4% too low. Over both H and heavier atoms, 45 isotope shifts were 4.6% off. Most of the measured lines were read in abstracts, reviews and tables, and no mode in a gap of the host's bands was among them.", "known_error": "No larger cell was tried in this host. In silicon, a cell of this size with this k-mesh mostly gave wavenumbers up to 3% lower than one of 216 sites, and another structure for H beside Pt or Ag. Harder PAW files at 950 eV changed 115 defects' modes by 0.5% on average and 7% at most. Moving every atom changed three defects' by at most 0.2%. A mode near a band's edge can count as local in one cell and not in another, and one can be missed if it's weakly localised, above all in a gap, or if it lies mostly on a displaced neighbour. Under 1,000 cm⁻¹ HSE06's values, which come from its forces, are now and then rough. ", "definitions": "A local mode here lies outside the perfect crystal's phonon bands (over 1% above their top, or in a gap and 2.5% clear of them), and has at least 30% of its kinetic energy on the light atoms and their neighbours. The defect's other atoms may have modes of their own, which are given apart, and only where they were calculated and lie over 2% above the bands. The point group is that of the atoms within about 3 Å of the defect, to 0.05 Å. Modes that it makes degenerate are given as one, at their mean, since the cell's shape and its k-points can split them, and can lower the point group too. Wavenumbers are harmonic unless they're called anharmonic, and are for each element's commonest isotope. Whether a mode shows in infrared absorption or Raman scattering isn't calculated. A light atom's force constants and own wavenumbers are with every other atom held, along its three principal axes, and aren't lines of a spectrum. Its quartiles are those of the wavenumbers among which its kinetic energy along that axis is shared once all atoms move. Inside the host's bands these are rough, since they rest mostly on the perfect crystal's force constants, and are no sharp lines. A small v is a vacancy.", "structure_in_r²SCAN": {"shape": "One Cl lies on a 4-fold site of Te, with 4 Zn at 2.60 to 3.34 Å.", "point_group": "C3v", "atoms_Å": {"Cl#1": "0.000 0.000 0.000", "Zn#2": "1.640 -1.425 1.424", "Zn#3": "-1.433 1.648 1.428", "Zn#4": "-1.433 -1.430 -1.650"}, "largest_force_left_eV/Å": 0.009}, "electrons_in_r²SCAN": {"net_spin_μB": 0, "least_gap_within_one_spin_at_the_k_point_eV": 2.34, "energies_of_other_net_spins_above_it_unrelaxed_with_64_sites_and_one_k_point_eV": {"2 μB": 2.38}}, "top_of_the_host's_phonon_bands_in_r²SCAN": "204 cm⁻¹, from the force constants of a perfect cell of 216 sites. Those lack the long-range field of the longest longitudinal optical waves, which may lie higher, or in a gap. Without that field a gap among the optical bands can also close, and a mode in it then isn't listed.", "local_modes": "In r²SCAN none was found about Cl#1, whose motion is shared among the host's own modes, or only weakly localised.", "light_atoms_in_r²SCAN": [{"atom": "Cl#1", "neighbours_Å": {"Zn#2": 2.598, "Zn#3": 2.609, "Zn#4": 2.612}, "principal_axes": [{"axis": "0.73 -0.16 0.67", "force_constant_eV/Å²": 2.0, "own_wavenumber_cm⁻¹": 125, "quartiles_cm⁻¹": [120, 120, 120]}, {"axis": "0.30 -0.79 -0.53", "force_constant_eV/Å²": 1.97, "own_wavenumber_cm⁻¹": 124, "quartiles_cm⁻¹": [120, 120, 120]}, {"axis": "-0.61 -0.59 0.53", "force_constant_eV/Å²": 1.46, "own_wavenumber_cm⁻¹": 107, "quartiles_cm⁻¹": [100, 110, 110]}]}], "own_wavenumber_of_Cl#1_along_its_stiffest_axis": {"by_method_with_64_sites_and_one_k_point_cm⁻¹": {"r²SCAN": 132, "HSE06": 129, "PBEsol": 130, "RPBE": 127}, "methods'_range_as_%_of_their_mean": 3.6}, "bonds_by_method_with_64_sites_and_one_k_point_Å": {"mean from Cl#1 to Zn#2, Zn#3 and Zn#4": {"r²SCAN": 2.601, "HSE06": 2.599, "PBEsol": 2.584, "RPBE": 2.646}}, "host_crystal": {"primitive_cell_Å": ["3.0570 -3.0570 0.0000", "-3.0570 0.0000 -3.0570", "3.0570 3.0570 0.0000"], "supercell_matrices": {"64 sites": [[-2, -4, -2], [-2, 0, 2], [-2, 0, -2]]}}, "run_times": ["r²SCAN relaxation, force constants and local modes, in VASP, in the small cell, on a 2×2×2 k-mesh (64 atoms): 2,270 s on 32 vCPUs (Intel Xeon).", "r²SCAN relaxation and displacements, in VASP, in the small cell (64 atoms): 697 s on 16 vCPUs (AMD EPYC).", "HSE06 relaxation and displacements, in VASP, in the small cell (64 atoms): 1,518 s on 32 vCPUs (AMD EPYC).", "PBEsol relaxation and displacements, in VASP, in the small cell (64 atoms): 297 s on 16 vCPUs (AMD EPYC).", "RPBE relaxation and displacements, in VASP, in the small cell (64 atoms): 689 s on 16 vCPUs (AMD EPYC).", "r²SCAN single point at another spin, in VASP, in the small cell (64 atoms): 125 s on 32 vCPUs (Intel Xeon)."]}